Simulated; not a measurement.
{"formula": "YHf2Ga2", "space_group": "P4/mbm", "property": "plasma frequency and Fermi velocity", "method": {"name": "r²SCAN", "program": "The DFT code and BoltzTraP2 26.3.1", "known_error": "In our tests on 28 metals, its plasma frequencies missed the measured ones by 13% in the median and were mostly too high, most of all in the magnets Fe and FeSn, at 1.7 and 2.6 times the measured."}, "notes": ["BoltzTraP2 interpolated the bands from 268 irreducible k-points. The sums over the Fermi surface are at 300 K, without spin–orbit coupling. The plasma frequency is Drude's, unscreened. All electrons are taken to have one mean free path λ, which isn't calculated. Correlations that make electrons heavier are left out."], "structure": {"cell": {"a": 7.718, "c": 3.465}, "sites": [["Y", "2a", 0, 0, 0], ["Hf", "4h", 0.1766, 0.6766, 0.5], ["Ga", "4g", 0.3803, 0.8803, 0]], "relaxed_in": "r²SCAN", "starting_structure": "a guess, made by putting other elements into a known structure and scaling its cell"}, "values": {"plasma_frequency_eV": 4.15, "rms_fermi_velocity_1e5_m_per_s": 4.31, "resistivity_times_mean_free_path_1e-16_ohm_m2": 12.9, "lowest_plasma_frequency_eV": 3.18, "highest_plasma_frequency_eV": 5.6, "resistivity_times_mean_free_path_along_best_axis_1e-16_ohm_m2": 7.9, "resistivity_times_mean_free_path_along_worst_axis_1e-16_ohm_m2": 19.0}, "ground_state": {"method": "r²SCAN", "program": "dft", "energy_above_hull_meV_per_atom": 169, "magnetic_order": "none"}, "notes_on_the_results": {"notes": ["The plasma frequency is 3.18 eV in the ab plane and 5.60 along c, with a root mean square of 4.15. On their own k-mesh, these sums have 0.73 states per eV and atom at the Fermi level.", "The resistivity times λ is 19.0 × 10⁻¹⁶ Ω m² in the ab plane and 7.90 along c, with a harmonic mean of 12.9."]}, "run_times": {"this_property": ["r²SCAN single point with band energies (10 atoms, 275 k-points, bands at 48 k-points): 24 s on 4 vCPUs (AMD EPYC).", "r²SCAN single point with band energies, 4 runs (10 atoms, 275 k-points): from 11 s (bands at 110 k-points) to 18 s (bands at 320 k-points) on 16 vCPUs (AMD EPYC), summing to 58 s.", "BoltzTraP2, band interpolation and Boltzmann transport, 3 runs (10 atoms, 10 bands): from 4 s (48 irreducible k-points) to 4 s (268 irreducible k-points) on 4 vCPUs (Intel Xeon), summing to 12 s.", "Together these used 18 vCPU-minutes."]}}